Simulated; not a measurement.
{"material": "Pmmn CuTe(001) on Fm-3m LiH(100)", "family": "metals on semiconductors and insulators", "design": {"substrate": "LiH", "film": "CuTe", "fit": 1}, "method": "One abrupt interface between two stoichiometric slabs in vacuum, at 0 K, with the film strained to the substrate. Indices are on the axes of each space group's standard setting. Each crystal was relaxed beforehand in r²SCAN+rVV10 in VASP. The learned potential PET-MAD ranked its faces and endings, and with D3 chose the arrangement, and but for magnetic metals and some other magnets set the film's thinning and inner displacements and each slab's far face, which DFT holds as they are. r²SCAN+rVV10 in our DFT code (PAW, 480 eV, dipole correction) relaxed up to 6 Å on each side of the interface, and the same atoms of each slab alone, for up to three pairs of endings. The values are those of the pair with the highest work of separation less the cost of its two cuts, which is the potential's less what the bare slabs gain in DFT. Band edges are those of the unstrained bulk crystals in HSE06, plus any spin–orbit shift from r²SCAN in VASP, lined up by the atoms' potentials in each slab's middle, and followed to the interface along any field there.", "check_against_measurements": {"summary": "The barriers were compared with published measurements on 249 pairs, whatever face was measured and with a pair's two barriers related by its measured gap, and were 0.45 eV off for electrons and 0.53 for holes (root mean square), with the largest misses on wide gaps. Their differences between two substrates under one metal beat predicting none, though for electrons only narrowly without the gaps of over 5 eV, but those between two metals on one substrate didn't: they were 0.44 eV off against 0.38, though 70% of those measured at 0.2 eV or more had the right sign. The works were compared with those of 62 pairs, mostly from liquid drops on ceramics or glass and then raised by 28% (the median by which the solid metals' calculated surface energies exceed their liquids' measured surface tensions), and were 0.76 J/m² too high on average, most of all on nitrides, SiC and diamond, and their differences were worse than predicting none (1.04 against 0.54 J/m²). The dipole is unchecked. Where two metals' barriers were calculated to differ by 0.65 eV or more, the measured difference was typically a third of that, so a ranking of metals is the calculation's, and may not hold in real contacts. The 25 electron barriers that were calculated at 0.6 eV or less, with 1.5 eV or more for holes, were 0.5 eV too low on average. About a fifth of the library was added after this comparison: most of its magnets, ordered alloys and semimetals, every crystal of over 24 atoms, and those with Pr, Nd or a noble gas. Eleven electron barriers with those metals, seven of them Cr's, were then 0.77 eV off, or 0.43 without Cr on BN, which was 2.2 eV too low. Three more were stopped unfinished.", "properties": {"electron barrier": {"bar": "missed, with an error in a change of substrate of 0.63 eV, against a bar of 0.40 and 1.31 for predicting no change", "least_change_taken_as_resolved": "0.65 eV"}, "hole barrier": {"bar": "missed, with an error in a change of substrate of 0.80 eV, against a bar of 0.40 and 1.71 for predicting no change", "least_change_taken_as_resolved": "0.8 eV"}}, "failed": {"a barrier's change between two metals on one substrate": "an error of 0.44 eV, against a bar of 0.40 and 0.38 for predicting no change", "work of separation": "an error in a change of 1.04 J/m², against a bar of 0.45 and 0.54 for predicting no change"}}, "warnings": ["Nothing tests how far the two crystals would react in time, or whether this interface could be grown. Other faces, endings or oxygen contents can give very different values."], "caution": "Some of these results are doubtful; see the notes after them.", "substrate": {"formula": "LiH", "space_group": "Fm-3m", "lattice_lengths_A": [3.991, 3.991, 3.991], "face": "(100)", "cells_in_the_ending": 1, "outer_planes_before_relaxing": "LiH, LiH at 2.0 Å", "on_the_relaxed_bare_face": "each element's outermost atom lies at a depth of 0.0 Å for H and 0.0 Å for Li", "hse06_gap_eV": 3.96, "r2scan_rvv10_gap_without_spin_orbit_coupling_eV": 3.59, "spin_orbit_coupling_included": false, "bare_ionisation_energy_eV": 5.19, "bare_electron_affinity_eV": 1.23}, "film": {"formula": "CuTe", "space_group": "Pmmn", "lattice_lengths_A": [3.195, 3.984, 7.101], "face": "(001)", "cells_in_the_ending": 1, "outer_planes_before_relaxing": "Te, Cu at 1.7 Å, Cu at 2.2 Å", "on_the_relaxed_bare_face": "each element's outermost atom lies at a depth of 0.0 Å for Te and 1.7 Å for Cu", "note": "The lattice lengths are the unstrained crystal's, and the bare levels the strained film's.", "bare_work_function_eV": 4.7}, "fit": "5 cells of CuTe(001) on 8 of LiH(100), with [010] along [001], in 63.7 Å² and 184 atoms; the film is strained by +0.2% and −0.1% in the plane and −0.5% along its normal", "values": {"electron_barrier_eV": 3.3, "hole_barrier_eV": 0.66, "work_of_separation_J_per_m2": 0.24, "shortest_distance_across_A": 3.19, "interface_dipole_eV": 0.17}, "standard_errors": {}, "definitions": {"electron_barrier_eV": "The substrate's conduction edge less the Fermi level.", "hole_barrier_eV": "The Fermi level less the substrate's valence edge.", "work_of_separation_J_per_m2": "The energy to part the interface into two relaxed slabs, with the film still strained.", "shortest_distance_across_A": "The shortest distance between an atom of the substrate and one of the film.", "interface_dipole_eV": "How far joining raises the film's levels against the substrate's, from where a common vacuum level puts them."}, "search": ["the learned potential PET-MAD, with D3's dispersion, relaxed 32 placings, and has a work of separation of 0.52 J/m² for this one", "LiH ends, before relaxing and in one cell of its face, in LiH, LiH at 2.0 Å", "CuTe ends, before relaxing and in one cell of its face, in Te, Cu at 1.7 Å, Cu at 2.2 Å"], "other_endings": [], "bonding": "shortest distance across 3.19 Å (Te–Li, the film's atom first); contacts within 1.17 times their covalent radii and 0.7 Å of both atoms' shortest: none", "structure": {"cell_A": [[2.822, 2.822, 0.0], [-11.288, 11.288, 0.0], [0.0, 0.0, 43.2]], "symbols": "Li H Li H Li H Li H Li H Li H Li H Li H Li H Li H Li H Li H Li H Li H Li H Li H Li H Li H Li H Li H Li H Li H Li H Li H Li H Li H Li H Li H Li H Li H Li H Li H Li H Li H Li H Li H Li H Li H Li H Li H Li H Li H Li H Li H Li H Li H Li H Li H Li H Li H Li H Li H Li H Li H Li H Li H Li H Li H Li H Li H Li H Li H Li H Li H Li H Li H Li H Li H Li H Li H Li H Li H Te Cu Cu Te Te Cu Cu Te Te Cu Cu Te Te Cu Cu Te Te Cu Cu Te Te Cu Cu Te Te Cu Cu Te Te Cu Cu Te Te Cu Cu Te Te Cu Cu Te", "substrate_atoms": 144, "positions_from_the_learned_potential_A": [[-5.65, 11.29, 6.87], [-7.05, 9.88, 6.81], [-7.06, 9.88, 8.79], [-8.46, 8.47, 8.79], [-5.64, 11.29, 10.77], [-7.06, 9.88, 10.77], [-7.06, 9.88, 12.77], [-8.47, 11.29, 12.77], [-5.64, 11.29, 14.76], [-7.06, 9.88, 14.76], [-7.06, 9.88, 16.76], [-5.64, 8.47, 16.76], [-5.64, 11.29, 18.74], [-7.05, 9.88, 18.7], [-7.05, 9.88, 20.74], [-8.46, 8.47, 20.66], [-8.46, 8.46, 22.71], [-7.04, 9.88, 22.63], [-8.47, 11.29, 6.87], [-9.88, 9.88, 6.81], [-7.06, 12.7, 8.79], [-8.46, 11.29, 8.79], [-8.47, 11.29, 10.77], [-9.88, 9.88, 10.77], [-9.88, 9.88, 12.77], [-8.47, 14.11, 12.77], [-8.47, 11.29, 14.76], [-9.88, 9.88, 14.76], [-7.06, 12.7, 16.76], [-5.64, 11.29, 16.76], [-8.47, 11.29, 18.75], [-9.87, 9.88, 18.7], [-9.87, 9.87, 20.73], [-8.46, 11.29, 20.68], [-8.46, 11.28, 22.74], [-9.85, 9.86, 22.58], [-2.82, 8.46, 6.87], [-4.23, 7.06, 6.81], [-4.23, 7.06, 8.79], [-5.64, 5.64, 8.79], [-2.82, 8.47, 10.77], [-4.23, 7.06, 10.77], [-4.23, 7.06, 12.77], [-5.64, 8.47, 12.77], [-5.64, 5.64, 14.76], [-4.23, 7.06, 14.76], [-4.23, 7.06, 16.76], [-2.82, 5.64, 16.76], [-5.64, 5.64, 18.74], [-4.23, 7.06, 18.7], [-4.23, 7.06, 20.74], [-5.64, 5.65, 20.66], [-5.64, 5.65, 22.7], [-4.23, 7.06, 22.63], [-5.65, 8.46, 6.87], [-7.05, 7.06, 6.81], [-4.23, 9.88, 8.79], [-5.64, 8.47, 8.79], [-5.64, 8.47, 10.77], [-7.06, 7.06, 10.77], [-7.06, 7.06, 12.77], [-5.64, 11.29, 12.77], [-5.64, 8.47, 14.76], [-7.06, 7.06, 14.76], [-4.23, 9.88, 16.76], [-2.82, 8.47, 16.76], [-5.64, 8.47, 18.74], [-7.05, 7.06, 18.7], [-4.23, 9.88, 20.73], [-5.64, 8.47, 20.67], [-5.64, 8.46, 22.74], [-7.05, 7.06, 22.59], [-0.0, 5.64, 6.87], [-1.41, 4.23, 6.81], [-1.41, 4.23, 8.79], [-2.82, 2.82, 8.79], [-0.0, 5.64, 10.77], [-1.41, 4.23, 10.77], [-1.41, 4.23, 12.77], [-2.82, 5.64, 12.77], [-2.82, 2.82, 14.76], [-1.41, 4.23, 14.76], [-1.41, 4.23, 16.76], [-0.0, 2.82, 16.76], [-2.82, 2.82, 18.75], [-1.41, 4.23, 18.71], [-1.41, 4.24, 20.75], [-2.82, 2.83, 20.68], [-2.82, 2.83, 22.75], [-1.4, 4.24, 22.68], [-2.82, 5.64, 6.87], [-4.23, 4.23, 6.81], [-1.41, 7.06, 8.79], [-2.82, 5.64, 8.79], [-2.82, 5.64, 10.77], [-1.41, 7.06, 10.77], [-1.41, 7.06, 12.77], [-2.82, 8.47, 12.77], [-2.82, 5.64, 14.76], [-1.41, 7.06, 14.76], [-1.41, 7.06, 16.76], [-0.0, 5.64, 16.76], [-2.82, 5.64, 18.75], [-4.23, 4.23, 18.7], [-1.41, 7.05, 20.73], [-2.81, 5.64, 20.68], [-2.83, 5.65, 22.74], [-4.24, 4.26, 22.58], [-8.47, 14.11, 6.87], [1.41, 1.41, 6.81], [1.41, 1.41, 8.79], [-11.29, 11.29, 8.79], [2.82, 2.82, 10.77], [1.41, 1.41, 10.77], [1.41, 1.41, 12.77], [-0.0, 2.82, 12.77], [0.0, 0.0, 14.76], [1.41, 1.41, 14.76], [1.41, 1.41, 16.76], [-8.47, 11.29, 16.76], [-8.47, 14.11, 18.75], [-9.87, 12.7, 18.71], [1.41, 1.41, 20.75], [-11.28, 11.29, 20.68], [-11.28, 11.29, 22.75], [1.42, 1.42, 22.68], [-0.0, 2.82, 6.87], [-1.41, 1.41, 6.81], [1.41, 4.23, 8.79], [0.0, 2.82, 8.79], [-0.0, 2.82, 10.77], [1.41, 4.23, 10.77], [1.41, 4.23, 12.77], [-0.0, 5.64, 12.77], [0.0, 2.82, 14.76], [1.41, 4.23, 14.76], [1.41, 4.23, 16.76], [2.82, 2.82, 16.76], [-0.0, 2.82, 18.75], [-1.41, 1.42, 18.7], [-1.41, 1.41, 20.73], [0.0, 2.82, 20.67], [-0.0, 2.82, 22.73], [-1.41, 1.41, 22.55], [-3.26, 6.3, 36.39], [-4.67, 4.89, 34.73], [-2.12, 5.18, 34.21], [-3.53, 3.76, 32.56], [-3.27, 6.29, 29.47], [-4.69, 4.89, 27.83], [-2.12, 5.15, 27.34], [-3.52, 3.73, 25.68], [-5.51, 8.55, 36.39], [-6.92, 7.14, 34.73], [-4.38, 7.44, 34.21], [-5.79, 6.02, 32.56], [-5.53, 8.55, 29.46], [-6.93, 7.13, 27.81], [-4.4, 7.43, 27.29], [-5.79, 5.99, 25.64], [-7.77, 10.81, 36.39], [-9.18, 9.4, 34.73], [-6.64, 9.69, 34.21], [-8.05, 8.28, 32.56], [-7.77, 10.8, 29.47], [-9.2, 9.41, 27.84], [-6.65, 9.67, 27.3], [-8.08, 8.28, 25.65], [1.26, 1.78, 36.39], [-0.15, 0.37, 34.73], [-8.89, 11.95, 34.21], [-10.31, 10.54, 32.56], [1.26, 1.79, 29.52], [-0.14, 0.37, 27.88], [-8.92, 11.96, 27.34], [-10.33, 10.54, 25.68], [-1.0, 4.04, 36.39], [-2.41, 2.63, 34.73], [0.14, 2.92, 34.21], [-1.28, 1.51, 32.56], [-1.0, 4.05, 29.51], [-2.41, 2.63, 27.87], [0.14, 2.91, 27.36], [-1.28, 1.5, 25.69]], "relaxed_positions_A": [[-5.65, 11.29, 6.87], [-7.05, 9.88, 6.81], [-7.06, 9.88, 8.79], [-8.46, 8.47, 8.79], [-5.64, 11.29, 10.77], [-7.06, 9.88, 10.77], [-7.06, 9.88, 12.77], [-8.47, 11.29, 12.77], [-5.64, 11.29, 14.76], [-7.06, 9.88, 14.76], [-7.06, 9.88, 16.76], [-5.64, 8.47, 16.76], [-5.64, 11.29, 18.73], [-7.05, 9.88, 18.73], [-7.05, 9.88, 20.71], [-8.46, 8.47, 20.7], [-8.46, 8.46, 22.65], [-7.05, 9.88, 22.7], [-8.47, 11.29, 6.87], [-9.88, 9.88, 6.81], [-7.06, 12.7, 8.79], [-8.46, 11.29, 8.79], [-8.47, 11.29, 10.77], [-9.88, 9.88, 10.77], [-9.88, 9.88, 12.77], [-8.47, 14.11, 12.77], [-8.47, 11.29, 14.76], [-9.88, 9.88, 14.76], [-7.06, 12.7, 16.76], [-5.64, 11.29, 16.76], [-8.47, 11.29, 18.73], [-9.88, 9.88, 18.73], [-9.87, 9.88, 20.71], [-8.47, 11.29, 20.7], [-8.46, 11.28, 22.65], [-9.87, 9.87, 22.65], [-2.82, 8.46, 6.87], [-4.23, 7.06, 6.81], [-4.23, 7.06, 8.79], [-5.64, 5.64, 8.79], [-2.82, 8.47, 10.77], [-4.23, 7.06, 10.77], [-4.23, 7.06, 12.77], [-5.64, 8.47, 12.77], [-5.64, 5.64, 14.76], [-4.23, 7.06, 14.76], [-4.23, 7.06, 16.76], [-2.82, 5.64, 16.76], [-5.64, 5.64, 18.73], [-4.23, 7.06, 18.73], [-4.23, 7.06, 20.71], [-5.64, 5.65, 20.7], [-5.64, 5.65, 22.65], [-4.23, 7.06, 22.7], [-5.65, 8.46, 6.87], [-7.05, 7.06, 6.81], [-4.23, 9.88, 8.79], [-5.64, 8.47, 8.79], [-5.64, 8.47, 10.77], [-7.06, 7.06, 10.77], [-7.06, 7.06, 12.77], [-5.64, 11.29, 12.77], [-5.64, 8.47, 14.76], [-7.06, 7.06, 14.76], [-4.23, 9.88, 16.76], [-2.82, 8.47, 16.76], [-5.64, 8.47, 18.73], [-7.05, 7.06, 18.73], [-4.23, 9.88, 20.71], [-5.64, 8.47, 20.7], [-5.64, 8.47, 22.66], [-7.05, 7.06, 22.66], [-0.0, 5.64, 6.87], [-1.41, 4.23, 6.81], [-1.41, 4.23, 8.79], [-2.82, 2.82, 8.79], [0.0, 5.64, 10.77], [-1.41, 4.23, 10.77], [-1.41, 4.23, 12.77], [-2.82, 5.64, 12.77], [-2.82, 2.82, 14.76], [-1.41, 4.23, 14.76], [-1.41, 4.23, 16.76], [0.0, 2.82, 16.76], [-2.82, 2.82, 18.73], [-1.41, 4.23, 18.73], [-1.41, 4.23, 20.71], [-2.82, 2.82, 20.7], [-2.82, 2.83, 22.66], [-1.41, 4.23, 22.74], [-2.82, 5.64, 6.87], [-4.23, 4.23, 6.81], [-1.41, 7.06, 8.79], [-2.82, 5.64, 8.79], [-2.82, 5.64, 10.77], [-1.41, 7.06, 10.77], [-1.41, 7.06, 12.77], [-2.82, 8.47, 12.77], [-2.82, 5.64, 14.76], [-1.41, 7.06, 14.76], [-1.41, 7.06, 16.76], [0.0, 5.64, 16.76], [-2.82, 5.64, 18.73], [-4.23, 4.23, 18.73], [-1.41, 7.06, 20.71], [-2.82, 5.64, 20.7], [-2.83, 5.65, 22.65], [-4.24, 4.24, 22.65], [-8.47, 14.11, 6.87], [1.41, 1.41, 6.81], [1.41, 1.41, 8.79], [-11.29, 11.29, 8.79], [2.82, 2.82, 10.77], [1.41, 1.41, 10.77], [1.41, 1.41, 12.77], [0.0, 2.82, 12.77], [0.0, 0.0, 14.76], [1.41, 1.41, 14.76], [1.41, 1.41, 16.76], [-8.47, 11.29, 16.76], [-8.46, 14.11, 18.73], [-9.88, 12.7, 18.73], [1.41, 1.41, 20.71], [-11.29, 11.29, 20.7], [-11.28, 11.29, 22.66], [1.41, 1.41, 22.74], [-0.0, 2.82, 6.87], [-1.41, 1.41, 6.81], [1.41, 4.23, 8.79], [0.0, 2.82, 8.79], [0.0, 2.82, 10.77], [1.41, 4.23, 10.77], [1.41, 4.23, 12.77], [0.0, 5.64, 12.77], [0.0, 2.82, 14.76], [1.41, 4.23, 14.76], [1.41, 4.23, 16.76], [2.82, 2.82, 16.76], [0.0, 2.82, 18.73], [-1.41, 1.41, 18.73], [-1.41, 1.41, 20.71], [0.0, 2.82, 20.7], [0.0, 2.82, 22.65], [-1.41, 1.41, 22.63], [-3.26, 6.29, 36.65], [-4.68, 4.88, 35.0], [-2.13, 5.17, 34.47], [-3.54, 3.76, 32.82], [-3.26, 6.29, 29.63], [-4.67, 4.88, 27.99], [-2.11, 5.15, 27.48], [-3.53, 3.75, 25.83], [-5.52, 8.55, 36.65], [-6.93, 7.14, 35.0], [-4.39, 7.43, 34.47], [-5.8, 6.02, 32.82], [-5.52, 8.55, 29.62], [-6.93, 7.13, 27.97], [-4.39, 7.42, 27.45], [-5.79, 6.0, 25.81], [-7.78, 10.8, 36.65], [-9.19, 9.4, 35.0], [-6.65, 9.69, 34.47], [-8.06, 8.27, 32.82], [-7.77, 10.81, 29.63], [-9.2, 9.41, 27.99], [-6.65, 9.68, 27.46], [-8.08, 8.28, 25.82], [1.25, 1.77, 36.65], [-0.16, 0.36, 35.0], [-8.9, 11.94, 34.47], [-10.32, 10.53, 32.82], [1.26, 1.78, 29.67], [-0.16, 0.38, 28.02], [-8.92, 11.96, 27.48], [-10.32, 10.54, 25.83], [-1.01, 4.03, 36.65], [-2.42, 2.62, 35.0], [0.13, 2.91, 34.47], [-1.29, 1.5, 32.82], [-1.0, 4.04, 29.66], [-2.4, 2.62, 28.01], [0.14, 2.91, 27.49], [-1.28, 1.5, 25.84]], "largest_force_eV_per_A": 0.023}, "notes_on_the_results": {"known_limit": "Against measurements of liquid metals on crystals with a gap, this method's works of separation did worse than predicting no change. They are those of ideal, clean faces, and can be many times the measured ones, above all on diamond, SiC and nitrides. Our DFT code often warns that a k-mesh, which is shifted off Γ, lacks the crystal's symmetry. For 107 bulk crystals with that warning, the HSE06 gaps were within 0.1 eV of VASP's. Its effect on the slabs is untested. "}, "run_times": ["structure search with the learned potential PET-MAD and D3 (184 atoms): 120 s on 16 vCPUs (Intel Xeon).", "r²SCAN+rVV10 potentials and edges of a bulk crystal in our DFT code (2 atoms): 5 s on 16 vCPUs (AMD EPYC).", "HSE06 band edges of a bulk crystal in our DFT code (2 atoms): 6 s on 16 vCPUs (Intel Xeon).", "r²SCAN+rVV10 relaxation of a slab in our DFT code, 3 runs (40 to 184 atoms): 45 to 321 s each on 16 vCPUs (AMD EPYC, Intel Xeon).", "r²SCAN+rVV10 single point of a slab in our DFT code, 3 runs (40 to 184 atoms): 32 to 153 s each on 16 vCPUs (AMD EPYC, Intel Xeon)."]}